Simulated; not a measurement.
{"reaction": "NbCp(CO)3 + SiH4 → NbH(SiH3)Cp(CO)3", "what": "Oxidative addition in the gas: the metal inserts into the Si–H bond of SiH4.", "abbreviations": {"Cp": "cyclopentadienyl, C5H5"}, "about": "One reaction of two uncharged molecules in the gas. The first is a precursor for atomic layer or chemical vapour deposition, a fragment of one or the product of its earlier exchanges, and the other a co-reactant, etchant, by-product or radical that it may meet. Such reactions run where doses overlap, and are only analogues of those on a surface. The reaction was listed by rule, so the same pair may react faster in another way, and its molecules may never have been made. Each is taken as a monomer, though some, such as BH3 and many of Al's, dimerise. Formulas show which atoms are joined, and no multiple bonds.", "method": {"program": "PySCF 2.15.1, in Gaussian basis sets with density fitting. Elements beyond Kr have scalar-relativistic core potentials, and lighter ones no relativity.", "search": "The learned potential OrbMol-v2 searched each molecule's shapes, conformers and spins. It sought the path from random guesses with the bonds half made, and by drawing the free molecules together, and followed each saddle down on both sides. Isomers of one complex are taken to interconvert freely.", "structures": "The lowest few forms of each molecule and the lowest path's saddles were relaxed in ωB97X-D3(BJ), in def2-TZVP with def2-SVP on C and H. So were that path's intermediates, and the reactants' complex and the deepest one where the potential binds them by over 34 kJ/mol, in one whole spin. That functional also gave the harmonic vibrations (by finite differences), the dipoles, the Mayer bond orders and the Hirshfeld charges, whose free atoms are spherical, spin-restricted Hartree–Fock ones.", "energies": "Single points on those structures in def2-TZVPD, with no counterpoise correction. ωB97M-V is the main method, and each molecule has the spin that is lowest in it. Open shells are unrestricted, and so is a singlet saddle, pair's complex or molecule with a partly filled d shell, where ωB97X-D3(BJ) finds that lower. Those states were tested for stability only in that functional, from which the others start. The d⁰ molecules of Cr, Ru and Os were tested too, unless a doubt says otherwise, but are taken as open shells only where all four functionals prefer that by 8 kJ/mol or more, since exact exchange favours it. Other singlet molecules are restricted and untested. r²SCAN has no exact exchange, and usually puts barriers too low. Spin–orbit coupling is left out, but for the levels of free O, OH and halogen atoms, which are from separate first-order PBE0 runs in our DFT code.", "thermal_terms": "Ideal gases at 1 bar, of rigid rotors with unscaled harmonic vibrations, each in one conformer. The entropy of modes under about 100 cm⁻¹ is damped by Grimme's formula. All the methods share these terms.", "rates": "Transition-state theory from the free reactants over each saddle, with Eckart's tunnelling. That is in series with their meeting, as hard spheres 5 Å across, and with the products' parting, by detailed balance with such a meeting (or for a single product, with its falling apart at kT/h). They're forward rates, in the limit of high pressure, with any complex in a steady state. An error of 10 kJ/mol changes one eightfold at 300 °C. The shared entropies' error can be tenfold too, and isn't in the spread."}, "known_errors": ["Against measurements on small molecules, ωB97M-V missed three of our five marks. Its reaction enthalpies are off by 7 kJ/mol on average (8%) in 27 cases with no transition metal, which passed, and by 20 (24%) in 14 with one, which missed. Its 16 rates of abstraction are off threefold on average, which passed. Its 12 other rates are off twentyfold, and their changes between like cases by 106%, which missed. The worst are its only two of transition metals: Ti(NMe2)4 with NH3 is ten million times too slow, for no known reason, and Fe(CO)4 with H2, which changes spin, 20,000 times too fast. Its 20 activation energies are off by 7 kJ/mol (42%), which missed. In that order CCSD(T), which lacks that Ti case, is off by 6%, 16%, elevenfold, eightfold and 21%. Four more cases have no calculated rate. Nearly all the rates are of silanes and germanes, and none is of Mo, W, Ru, Rh or Ir, nor of an exchange between centres, a silylation, an addition to an oxo or a transfer of O.", "In 47 random cases with a rate, most of them small, a separate search from other random starts gave one over ten times higher in 1 (2%), by 300,000 times, and over ten times lower in 2.", "DFT refines only the potential's lowest saddle for a stage, unless that fails. "], "molecules": {"NbCp(CO)3": {"spin": "singlet", "other_spins_over_it_kJ_mol": {"triplet": {"ωB97M-V": 7.8, "PW6B95-D3(BJ)": 19.2, "PBE0-D3(BJ)": 12.1, "r²SCAN-D4": 11.9}}, "charges_e": ["Nb +0.40"], "dipole_D": 3.95, "symmetry_number": 1}, "SiH4": {"spin": "singlet", "reacting_bonds": ["Si–H 1.48 Å, order 0.96"], "charges_e": ["Si +0.29"], "dipole_D": 0.0, "symmetry_number": 12}, "NbH(SiH3)Cp(CO)3": {"spin": "singlet", "reacting_bonds": ["Nb–Si 2.61 Å, order 0.85", "Nb–H 1.79 Å, order 0.74"], "charges_e": ["Nb +0.30"], "dipole_D": 4.28, "symmetry_number": 1}}, "the_parted_bond_in_the_product": "Si–H 2.49 Å, order 0.04", "reaction_enthalpy_at_298_K_kJ_mol": {"ωB97M-V": -113.9, "PW6B95-D3(BJ)": -104.1, "PBE0-D3(BJ)": -111.6, "r²SCAN-D4": -95.9, "range": "18.0 kJ/mol, 17% of their mean size", "signs": "agree"}, "of_which_zero_point_kJ_mol": 5.4, "reaction_entropy_at_298_K_J_mol_K": -147.7, "ωB97M-V_reaction_free_energy_at_1_bar_kJ_mol": {"100 °C": -58.7, "200 °C": -44.0, "300 °C": -29.5, "400 °C": -15.3}, "paths": [{"whole_spin": "singlet", "tries": 96, "path": "The lowest found. A lower one may exist.", "stages": [{"no_barrier": "On the potential the free reactants can fall together into an intermediate with both the old and the new bonds with no barrier. ωB97X-D3(BJ) single points at 26 places on that approach, from +31 to -92 kJ/mol over those molecules in their lowest spins, show none over 4 kJ/mol, though one between two of them wouldn't show, and that functional and basis tend to bind more than ωB97M-V does."}, {"imaginary_mode_cm-1": "209i", "enthalpy_over_the_free_reactants_at_298_K_kJ_mol": {"ωB97M-V": -76.0, "PW6B95-D3(BJ)": -81.3, "PBE0-D3(BJ)": -91.2, "r²SCAN-D4": -81.2, "range": "15.2 kJ/mol, 18% of their mean size", "signs": "agree"}, "of_which_zero_point_kJ_mol": 3.7, "entropy_at_298_K_J_mol_K": -150.8, "parting": ["Si–H 1.80 Å, order 0.32"], "forming": ["Nb–Si 2.64 Å, order 0.69", "Nb–H 1.82 Å, order 0.49"], "charge_on_the_first_reactants_atoms_e": 0.14, "structure_Å": "Nb 0.00 0.00 0.00; C -0.13 1.53 1.85; H 0.61 2.31 1.99; C -1.35 1.65 1.13; H -1.72 2.55 0.64; C -2.04 0.41 1.21; H -3.01 0.19 0.76; C -1.25 -0.49 1.98; H -1.52 -1.51 2.25; C -0.06 0.20 2.36; H 0.74 -0.21 2.98; C -0.90 -1.13 -1.55; O -1.40 -1.76 -2.36; C 2.00 0.50 -0.16; O 3.11 0.80 -0.26; C 0.88 -1.88 0.05; O 1.34 -2.93 0.14; Si -0.76 1.58 -1.97; H -0.55 1.20 -3.40; H 0.69 0.59 -1.58; H -2.25 1.71 -1.83; H -0.21 2.95 -1.78"}]}], "rates": {"°C": [100, 200, 300, 400], "log10_rate_constant_cm3_per_molecule_and_s": {"ωB97M-V": [-9.4, -9.3, -9.3, -9.3], "PW6B95-D3(BJ)": [-9.4, -9.3, -9.3, -9.3], "PBE0-D3(BJ)": [-9.4, -9.3, -9.3, -9.3], "r²SCAN-D4": [-9.4, -9.3, -9.3, -9.3], "range": [0.0, 0.0, 0.0, 0.0]}, "ωB97M-V_log10_chance_per_collision": [0.0, 0.0, 0.0, 0.0], "ωB97M-V_limited_at_300_°C_by": "the reactants' meeting, so this is only a ceiling, and the need to line up can make the real rate far lower", "ωB97M-V_tunnelling_factor_at_the_highest_saddle": [1.0, 1.0, 1.0, 1.0]}, "doubts": ["A single product has to lose its energy in collisions, so at a reactor's low pressure the rate can be far lower, or the product may fall apart in another way.", "Some of these results are doubtful; see the notes after them."], "notes_on_the_results": {"doubts": ["Its highest saddle lies below the free reactants in electronic energy, where transition-state theory overstates the rate."]}, "run_times": ["search over shapes, conformers and spins, with the learned potential OrbMol-v2, 3 runs (5 to 22 atoms): 13 to 246 s each on 4 vCPUs (AMD EPYC, Intel Xeon).", "ωB97X-D3(BJ) relaxations and vibrations, and single points in four functionals, in PySCF, 3 runs (17 to 22 atoms): 3,999 to 8,619 s each on 16 vCPUs (AMD EPYC).", "ωB97X-D3(BJ) relaxations and vibrations, and single points in four functionals, in PySCF (5 atoms): 24 s on 4 vCPUs (AMD EPYC).", "search for a reaction's path, with the learned potential OrbMol-v2 (22 atoms): 1,591 s on 16 vCPUs (AMD EPYC).", "ωB97X-D3(BJ) single points along a path, in PySCF (22 atoms): 2,294 s on 16 vCPUs (Intel Xeon).", "ωB97X-D3(BJ) saddle search and vibrations, and single points in four functionals, in PySCF (22 atoms): 1,994 s on 16 vCPUs (AMD EPYC).", "ωB97X-D3(BJ) relaxation of a complex, its vibrations, and single points in four functionals, in PySCF (22 atoms): 3,394 s on 16 vCPUs (AMD EPYC).", "search for forms with the ligands in other places, with the learned potential OrbMol-v2 (22 atoms): 71 s on 4 vCPUs (AMD EPYC)."]}